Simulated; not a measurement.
{"formula": "RaCuScS3", "space_group": "Cmcm", "property": "band gap", "method": {"name": "HSE06, without phonons or spin–orbit coupling, but for the values that name the coupling", "program": "dft", "known_error": "In our tests on 80 compounds of Cu or Ag, HSE06 missed the measured gap by 0.35 eV on average, and was usually too narrow."}, "notes": ["The change that spin–orbit coupling makes to the gap is from HSE06 made self-consistent with it.", "Coordinates of k are in the reciprocal axes of the conventional cell.", "The remaining notes are on the crystal's structure and ground state.", "Nearly all the compounds of Ra from which the hull is built are copies of like elements' compounds, so a missing competing phase is likelier than usual."], "values": {"band_gap_eV": 1.81, "gap_type": "indirect", "valence_top_at": "Γ", "conduction_bottom_at": "zone-boundary point k = (0, 1, 0)", "least_direct_gap_eV": 2.0, "least_direct_gap_at": "zone-boundary point k = (0, 1, 0)", "band_gap_with_spin_orbit_eV": 1.81, "least_direct_gap_with_spin_orbit_eV": 2.0}, "structure": {"cell": {"a": 3.924, "b": 13.778, "c": 9.857}, "sites": [["Ra", "4c", 0, 0.2572, 0.25], ["Cu", "4c", 0, 0.5341, 0.25], ["Sc", "4a", 0, 0, 0], ["S", "4c", 0, 0.9417, 0.25], ["S", "8f", 0, 0.3764, 0.5529]], "relaxed_in": "r²SCAN", "starting_structure": "a guess, made by putting other elements into another crystal's structure, with its cell estimated from like compounds, by learned potentials and a fit to DFT's volumes"}, "ground_state": {"method": "r²SCAN", "program": "dft", "energy_above_hull_meV_per_atom": 0, "band_gap_eV": 1.1, "band_gap_with_spin_orbit_eV": 1.1, "magnetic_order": "none"}, "run_times": {"this_property": ["HSE06 single point with band energies (12 atoms, 81 k-points, bands at 3 k-points): 28 s on 32 vCPUs (Intel Xeon).", "HSE06 single point (12 atoms, 20 k-points): 7 s on 16 vCPUs (AMD EPYC).", "HSE06+SOC single point (12 atoms, 20 k-points): 3.6 min on 32 vCPUs (Intel Xeon).", "Together these used 2.2 vCPU-hours."]}}